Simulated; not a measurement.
{"property": "binding of a point defect to a dislocation", "host": "Cu", "host_structure": "fcc", "dislocation": "1/2⟨110⟩ edge dislocation", "burgers_vector": "1/2⟨110⟩, 2.52 Å long", "line": "⟨112⟩", "glide_plane": "{111}", "defect": "V in place of Cu", "series": ["Substitutes for Cu, and its vacancy, at the 1/2⟨110⟩ edge dislocation in Cu, by defect", "V in place of Cu at the dislocations of Cu, by dislocation", "Substitutional V at the 1/2⟨110⟩ edge dislocation in fcc elements, by host"], "definition": "The defect's energy in the perfect crystal less that at its best place found at the core, each over the same cell without it, so that a positive value means attraction. The defect is defined by the atoms added and removed, and may take any shape.", "cell": "A periodic cell of 744 atoms, 8.7 Å long along the line, has two straight dislocations of opposite sign. Each lies 22 Å from the nearest other, and the cell was strained to cancel its mean normal stresses across the line, which leaves shear stresses of up to 0.7 GPa. Like dislocations repeat every 39 Å on a glide plane, which makes a split or spread core narrower than a lone one. One dislocation takes the defect.", "method": "Plane-wave PAW DFT in our DFT code, at 0 K, with no vibrations or spin–orbit coupling. Every run has a cutoff of 330 eV (the middle of its fade, and below the program's default for many elements), with our DFT code's larger frozen core for Cu, and Gaussian smearing of 0.25 eV. PBEsol relaxed the structures, at its own lattice. The values in r²SCAN and RPBE are single points on those, scaled to each one's own volume. Each supercell's energy follows our DFT code's search for lower electronic states, magnetic ones included. The reference is a perfect supercell of 288 atoms with the same length along the line. Forces are under 0.02 eV/Å, with the atoms over 10 Å across the line from the defect held, on a 1×1×2 k-mesh that is shifted by a quarter step. Half-shifted meshes of 1×2×6 and 3×3×7 in the two cells, run from the same moments with no new search, change PBEsol's binding by -0.05 eV, which is added to each method's value. They also decide between places within 0.08 eV.", "search": "At the core the learned potential PET-OMat made 47 relaxations, from unlike sites and from random leaps. DFT relaxed 5 structures: the lowest of those and some sites picked for their strain or bonding. The perfect crystal was searched likewise, with 1 in DFT.", "known_errors": "This kind of calculation narrowly missed its check against measurements. r²SCAN gave 9 of 13 bindings within a factor of 1.5 (median error 18%), while H in Al, N in Fe, O in Ta and Ag in Al were 36 to 70% too weak. Differences between like cases had 13 of 16 signs right, but a median error of 53%, where 50% was allowed. That covers only the hosts Al, Fe, Ni, Cu, Ag, Ta and W. In a test with embedded-atom potentials, this cell bound a vacancy 16% more strongly in Al and 26% more strongly in Cu than a cell over twice as wide. In 5 DFT repeats, a line at least half as long again changed the binding by 0.015 eV (3%) on average. In 11 random cases, a search twice as wide and from another seed changed none by over 0.03 eV (3%). On nine bindings in Al, Cu, Mo and W, eight of them in smaller cells, r²SCAN in VASP differed by 0.012 eV (2%) on average, and by at most 0.035 eV (9%). On 27 in Al, Nb and Ta it differed by 0.029 eV (4%) on average, and most for Fe, whose moments differed too: by 0.12 eV (14%) in Ta, and by 0.23 eV in Nb, where our DFT code found no binding. In 58 tests of r²SCAN, PBEsol and RPBE on small cells, these settings gave forces within 0.5% of those at 600 eV with the default cores.", "binding_energy_eV": {"PBEsol": 0.1, "r²SCAN": 0.16, "RPBE": 0.09}, "agreement": "All find attraction. They span 0.07 eV, or 60% of their mean size.", "by_place": {"about": "PBEsol's binding at each unlike place that it relaxed, on the relaxations' mesh, plus the finer meshes' change of the best place's binding. So the other rows can be 0.1 eV off.", "columns": ["x from the core's middle (Å)", "y", "the clean site's volume (% over the crystal's)", "nearest atoms", "binding (eV)"], "rows": [[4.1, 1.3, 5.9, "13 Cu at 2.47–2.94 Å", 0.1], [0.0, 1.3, 4.1, "12 Cu at 2.48–2.69 Å", 0.06], [15.9, -0.4, 0.0, "12 Cu at 2.53–2.55 Å", 0.0, "between the dislocations"], [-4.8, -2.9, -2.6, "12 Cu at 2.46–2.55 Å", -0.09], [4.8, -0.8, -2.5, "11 Cu at 2.42–2.57 Å", -0.16]]}, "structures_in_PBEsol": {"about": "Of the main states. Atoms are given in Å from the guest, with z along the line, and at the core y normal to {111}. The crystal's nearest neighbours are 2.52 Å apart. A Löwdin charge depends on its basis, and suits only a comparison of the two places.", "clean_core": {"atoms_unlike_the_crystal's_by_common_neighbour_analysis_in_4.36_ang_of_line": {"bcc": 2, "hcp": 10, "other": 8}}, "at_the_core": {"ang_from_the_core's_middle": 4.3, "side": "away from the extra half-plane (stretched)", "clean_site's_Voronoi_volume_percent_over_the_crystal's": 5.9, "nearest_atoms": "13 Cu at 2.47–2.94 Å", "ang_off_its_site": 0.03, "host_atoms_that_moved_over_0.3_bonds": 0, "Lowdin_charge_e": -0.05, "moment_added_to_the_cell_muB": 1.8, "guest's_Hirshfeld_moment_muB": 1.47, "atoms": ["V 0.00 0.00 0.00", "Cu -0.49 -2.13 -1.15", "Cu 0.72 -2.11 1.14", "Cu 1.29 2.09 0.60", "Cu -1.39 2.04 0.63", "Cu 1.37 0.04 2.15", "Cu -1.37 0.00 -2.17", "Cu -0.05 2.05 -1.58", "Cu 1.36 0.06 -2.25", "Cu -1.39 0.02 2.24", "Cu 2.70 0.11 -0.08", "Cu -2.72 0.02 0.06", "Cu -1.66 -2.07 0.98", "Cu 1.89 -2.02 -0.99", "Cu -0.04 2.03 2.78", "Cu 2.59 2.12 -1.60", "Cu -2.71 2.02 -1.55", "Cu -2.87 -2.05 -1.25"]}, "in_the_perfect_crystal": {"nearest_atoms": "12 Cu at 2.54 Å", "ang_off_its_site": 0.0, "host_atoms_that_moved_over_0.3_bonds": 0, "Lowdin_charge_e": -0.1, "moment_added_to_the_cell_muB": 1.4, "guest's_Hirshfeld_moment_muB": 1.07, "atoms": ["V 0.00 0.00 0.00", "Cu 1.26 0.00 -2.20", "Cu -1.27 0.00 2.20", "Cu 0.00 2.07 -1.46", "Cu 0.00 -2.07 1.46", "Cu -2.54 0.00 0.00", "Cu 2.54 0.00 0.00", "Cu -1.27 2.07 0.73", "Cu 1.27 -2.07 -0.73", "Cu -1.27 0.00 -2.20", "Cu 1.27 0.00 2.20", "Cu 1.27 2.08 0.73", "Cu -1.27 -2.08 -0.73", "Cu 0.00 -2.06 -2.90", "Cu 0.00 2.06 2.90", "Cu -2.52 -2.06 1.45", "Cu 2.52 2.06 -1.45", "Cu 2.52 -2.06 1.45", "Cu -2.52 2.06 -1.45"]}}, "run_times": ["PBEsol relaxation of the host alone in the dipole's cell, with a search for lower electronic states, in our DFT code (744 atoms): 177 s on one H200.", "a search of a defect's sites and shapes, with the learned potential PET-OMat, 2 runs (288 to 744 atoms): 66 to 87 s each on 16 vCPUs (Intel Xeon).", "PBEsol relaxation of the defect in the dipole's cell, with a search for lower electronic states, in our DFT code, 5 runs (744 atoms): 162 to 212 s each on one H200.", "PBEsol single point of the host alone in the dipole's cell, on a finer mesh, in our DFT code (744 atoms): 38 s on one H200.", "PBEsol single point of the defect in the dipole's cell, on a finer mesh, in our DFT code (744 atoms): 109 s on one H200.", "PBEsol single point of the defect in the dipole's cell, on a finer mesh, in our DFT code (744 atoms): 132 s on one H100.", "r²SCAN single point of the defect in the dipole's cell, with a search for lower electronic states, in our DFT code (744 atoms): 173 s on one H100.", "r²SCAN single point of the host alone in the dipole's cell, with a search for lower electronic states, in our DFT code (744 atoms): 252 s on one H200.", "RPBE single point of the defect in the dipole's cell, with a search for lower electronic states, in our DFT code (744 atoms): 140 s on one H100.", "RPBE single point of the host alone in the dipole's cell, with a search for lower electronic states, in our DFT code (744 atoms): 149 s on one H200.", "PBEsol relaxation of the host alone in the perfect supercell, with a search for lower electronic states, in our DFT code (288 atoms): 675 s on 16 vCPUs (AMD EPYC).", "PBEsol relaxation of the defect in the perfect supercell, with a search for lower electronic states, in our DFT code (288 atoms): 767 s on 16 vCPUs (AMD EPYC).", "PBEsol single point of the host alone in the perfect supercell, on a finer mesh, in our DFT code (288 atoms): 26 s on one H200.", "PBEsol single point of the defect in the perfect supercell, on a finer mesh, in our DFT code (288 atoms): 67 s on one H200.", "r²SCAN single point of the defect in the perfect supercell, with a search for lower electronic states, in our DFT code (288 atoms): 1,057 s on 16 vCPUs (AMD EPYC).", "r²SCAN single point of the host alone in the perfect supercell, with a search for lower electronic states, in our DFT code (288 atoms): 1,146 s on 16 vCPUs (AMD EPYC).", "RPBE single point of the defect in the perfect supercell, with a search for lower electronic states, in our DFT code (288 atoms): 812 s on 16 vCPUs (AMD EPYC).", "RPBE single point of the host alone in the perfect supercell, with a search for lower electronic states, in our DFT code (288 atoms): 707 s on 16 vCPUs (AMD EPYC)."]}